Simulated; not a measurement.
{"formula": "K3WS4", "space_group": "Pnma", "property": "magnetic ground state among collinear orders", "method": {"name": "r²SCAN+rVV10", "program": "dft", "known_error": "On insulators without a U in our tests, it told rightly whether a magnet has a net moment or is an antiferromagnet in 124 of 135, missed measured ordered moments by 0.4 μB on average, and gave an order to 9 of 22 that really have none. Its competing phases and elements may have used any of our builds. Put on one zero, their energies agreed within 0.13 meV per atom in nine of ten, but about one magnetic run in fifty ended in another state."}, "notes": ["The moments are spins alone, and a site's is that within a sphere whose radius is about 0.4 of its atom's shortest bond.", "The values with spin–orbit coupling rest on a further run, with no atom moved and the spins started along c. All the others leave it out.", "The magnetic orders were compared without spin–orbit coupling, which is strong on W, and can change which is lowest."], "caution": "Some of these results are doubtful; see the notes after them.", "values": {"magnetic_order": "antiferromagnetic", "kind_of_order_is_decided_in_this_method": true, "net_moment_μB_per_formula_unit": 0.0, "site_moments_μB": {"W": [0.43, -0.43]}, "with_spin_orbit": {"sizes_of_spin_moments_μB": {"W": 0.42}}, "without_it_on_the_same_k_points": {"sizes_of_spin_moments_μB": {"W": 0.43}}, "list_of_orders": [{"order": "the ground state's order (spins opposed in all of the W–W pairs at 6.35 Å and all at 6.58 Å)", "energy_meV_per_magnetic_atom": -1.3}, {"order": "spins opposed in none of the W–W pairs at 6.35 Å and half at 6.58 Å", "energy_meV_per_magnetic_atom": -0.9}, {"order": "spins opposed in half of the W–W pairs at 6.35 Å and all at 6.58 Å", "energy_meV_per_magnetic_atom": -0.8}, {"order": "spins opposed in all of the W–W pairs at 6.35 Å and half at 6.58 Å", "energy_meV_per_magnetic_atom": -0.8}, {"order": "parallel spins", "energy_meV_per_magnetic_atom": 0}]}, "structure": {"cell": {"a": 9.159, "b": 10.481, "c": 9.324}, "sites": [["K", "4c", 0.1354, 0.25, 0.0789], ["K", "8d", 0.0521, 0.544, 0.2921], ["W", "4c", 0.2169, 0.25, 0.5144], ["S", "4c", 0.1978, 0.25, 0.7537], ["S", "4c", 0.4957, 0.25, 0.0902], ["S", "8d", 0.1687, 0.5696, 0.9544]], "relaxed_in": "r²SCAN+rVV10", "starting_structure": "a guess, made by putting other elements into another crystal's structure, and relaxing or resizing it with learned potentials"}, "ground_state": {"method": "r²SCAN+rVV10", "program": "dft", "energy_above_hull_meV_per_atom": 0}, "notes_on_the_results": {"notes": ["By their coarse meshes of k-points, the list's energies can be several meV off.", "Spins are opposed in all of the W–W pairs at 6.35 Å and in all at 6.58 Å. The spins form alternating (011) layers, 3.3 to 3.7 Å apart. With its spins parallel, the net moment is 1.00 μB per formula unit, which counts the spin outside the spheres too.", "This is the lowest state found from 12 collinear starts. The list's distances and energies, per W, are from rougher runs with fewer k-points, on the structure relaxed from parallel spins. With the full k-points, and relaxed only where that promised a gain, this state lies 1.7 meV per W below parallel spins. Relaxing this order promised next to no gain, so its structure is the one to which the parallel start relaxed. The list leaves out further states, from +1.1 up.", "Calculated moments can open a gap as narrow as this crystal's in one that is really a metal, as r²SCAN's do in TaSe₂, though a real gap may also be wider."]}}